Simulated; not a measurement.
{"formula": "Ag4HgSi2S7", "space_group": "Cc", "property": "Bader charges", "method": {"name": "r²SCAN, with Bader's analysis of the density", "program": "our DFT code", "known_error": "In our tests on over 100 crystals, our DFT code's and VASP's mean charges of an element differed by 0.01 e in the median, and by about 0.3 e at most, in perchlorates, where our DFT code's match a calculation with all the electrons."}, "notes": ["Sites are numbered by element in the order of the structure's list, and are given only where an element's atoms differ by 0.05 e or more.", "A Bader charge is not an oxidation state: in a salt it's usually smaller, and in an alloy it also counts how the atoms share the space.", "Our own script averages the atoms' charges, and gives any maximum of the density on a bond between two like atoms of a non-metal or metalloid to those atoms.", "The values leave out spin–orbit coupling.", "The remaining notes are on the crystal's structure and ground state.", "r²SCAN puts Cu's and Ag's filled d levels too high, so such a compound's gap is typically 0.6 to 1.1 eV too narrow, and can close."], "values": {"mean_charges_e": {"Ag": 0.45, "Hg": 0.63, "Si": 2.65, "S": -1.11}, "charges_of_unlike_sites_e": {"S1": -1.0, "S2": -1.12, "S3": -1.15, "S4": -1.25, "S5": -1.04, "S6": -1.04, "S7": -1.14}, "mean_basin_volumes_Å3": {"Ag": 21.3, "Hg": 24.4, "Si": 6.0, "S": 26.2}}, "structure": {"cell": {"a": 17.298, "b": 6.697, "c": 10.551, "beta": 92.41}, "sites": [["Ag", "4a", 0, 0.0954, 0], ["Ag", "4a", 0.0646, 0.2739, 0.3649], ["Ag", "4a", 0.2174, 0.3046, 0.0668], ["Ag", "4a", 0.2758, 0.1708, 0.4532], ["Hg", "4a", 0.4316, 0.1592, 0.1908], ["Si", "4a", 0.1395, 0.1824, 0.7101], ["Si", "4a", 0.3482, 0.3282, 0.7813], ["S", "4a", 0.0545, 0.3259, 0.8217], ["S", "4a", 0.1091, 0.1144, 0.1686], ["S", "4a", 0.1616, 0.3414, 0.5456], ["S", "4a", 0.2436, 0.1739, 0.8443], ["S", "4a", 0.316, 0.3674, 0.2509], ["S", "4a", 0.3888, 0.1913, 0.6142], ["S", "4a", 0.4277, 0.2799, 0.9348]], "relaxed_in": "r²SCAN", "starting_structure": "a guess, made by putting other elements into another crystal's structure, and relaxing or resizing it with learned potentials"}, "ground_state": {"method": "r²SCAN", "program": "our DFT code", "energy_above_hull_meV_per_atom": 3, "magnetic_order": "none"}, "run_times": {"this_property": ["Our DFT code, r²SCAN single point with Bader charges (28 atoms, 72 k-points): 35 s on 16 vCPUs (AMD EPYC)."]}}